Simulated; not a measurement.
{"material": "P4/mmm MnIr(101) on Pnma BeAl₂O₄(100)", "family": "metals on semiconductors and insulators", "design": {"substrate": "BeAl2O4", "film": "MnIr", "fit": 1}, "method": "One abrupt interface between two stoichiometric slabs in vacuum, at 0 K, with the film strained to the substrate. Indices are on the axes of each space group's standard setting. Each crystal was relaxed beforehand in r²SCAN+rVV10 in VASP. The learned potential PET-MAD ranked its faces and endings, and with D3 chose the arrangement, and but for magnetic metals and some other magnets set the film's thinning and inner displacements and each slab's far face, which DFT holds as they are. r²SCAN+rVV10 in our DFT code (PAW, 480 eV, dipole correction) relaxed up to 6 Å on each side of the interface, and the same atoms of each slab alone, for up to three pairs of endings. The values are those of the pair with the highest work of separation less the cost of its two cuts, which is the potential's less what the bare slabs gain in DFT. Band edges are those of the unstrained bulk crystals in HSE06, plus any spin–orbit shift from r²SCAN in VASP, lined up by the atoms' potentials in each slab's middle, and followed to the interface along any field there.", "check_against_measurements": {"summary": "The barriers were compared with published measurements on 249 pairs, whatever face was measured and with a pair's two barriers related by its measured gap, and were 0.45 eV off for electrons and 0.53 for holes (root mean square), with the largest misses on wide gaps. Their differences between two substrates under one metal beat predicting none, though for electrons only narrowly without the gaps of over 5 eV, but those between two metals on one substrate didn't: they were 0.44 eV off against 0.38, though 70% of those measured at 0.2 eV or more had the right sign. The works were compared with those of 62 pairs, mostly from liquid drops on ceramics or glass and then raised by 28% (the median by which the solid metals' calculated surface energies exceed their liquids' measured surface tensions), and were 0.76 J/m² too high on average, most of all on nitrides, SiC and diamond, and their differences were worse than predicting none (1.04 against 0.54 J/m²). The dipole is unchecked. Where two metals' barriers were calculated to differ by 0.65 eV or more, the measured difference was typically a third of that, so a ranking of metals is the calculation's, and may not hold in real contacts. The 25 electron barriers that were calculated at 0.6 eV or less, with 1.5 eV or more for holes, were 0.5 eV too low on average. About a fifth of the library was added after this comparison: most of its magnets, ordered alloys and semimetals, every crystal of over 24 atoms, and those with Pr, Nd or a noble gas. Eleven electron barriers with those metals, seven of them Cr's, were then 0.77 eV off, or 0.43 without Cr on BN, which was 2.2 eV too low. Three more were stopped unfinished.", "properties": {"electron barrier": {"bar": "missed, with an error in a change of substrate of 0.63 eV, against a bar of 0.40 and 1.31 for predicting no change", "least_change_taken_as_resolved": "0.65 eV"}, "hole barrier": {"bar": "missed, with an error in a change of substrate of 0.80 eV, against a bar of 0.40 and 1.71 for predicting no change", "least_change_taken_as_resolved": "0.8 eV"}}, "failed": {"a barrier's change between two metals on one substrate": "an error of 0.44 eV, against a bar of 0.40 and 0.38 for predicting no change", "work of separation": "an error in a change of 1.04 J/m², against a bar of 0.45 and 0.54 for predicting no change"}}, "known_limit": "Against measurements of liquid metals on crystals with a gap, this method's works of separation did worse than predicting no change. They are those of ideal, clean faces, and can be many times the measured ones, above all on diamond, SiC and nitrides.", "warnings": ["r²SCAN often makes a magnetic metal's moments too large, as it may MnIr's.", "Only those faces of BeAl₂O₄ that have small cells were tried, so it may have one of lower energy.", "Nothing tests how far the two crystals would react in time, or whether this interface could be grown. Other faces, endings or oxygen contents can give very different values."], "substrate": {"formula": "BeAl2O4", "space_group": "Pnma", "lattice_lengths_A": [9.377, 5.46, 4.415], "face": "(100)", "cells_in_the_ending": 1, "outer_planes_before_relaxing": "Al, O₂ at 0.6 Å, BeO₂ at 1.4 Å, Al₂ at 2.1 Å", "on_the_relaxed_bare_face": "each element's outermost atom lies at a depth of 0.0 Å for O, 0.0 Å for Al and 0.6 Å for Be", "hse06_gap_eV": 8.41, "r2scan_rvv10_gap_without_spin_orbit_coupling_eV": 7.38, "spin_orbit_coupling_included": false, "bare_ionisation_energy_eV": 7.45, "bare_electron_affinity_eV": -0.95}, "film": {"formula": "MnIr", "space_group": "P4/mmm", "lattice_lengths_A": [2.728, 2.728, 3.598], "face": "(101)", "cells_in_the_ending": 1, "outer_planes_before_relaxing": "Mn₂Ir₂, Mn₂Ir₂ at 2.2 Å", "on_the_relaxed_bare_face": "each element's outermost atom lies at a depth of 0.0 Å for Mn and 0.1 Å for Ir", "note": "The lattice lengths are the unstrained crystal's, and the bare levels the strained film's.", "bare_work_function_eV": 5.03}, "fit": "2 cells of MnIr(101) on 2 of BeAl₂O₄(100), with [010] along [010], in 48.2 Å² and 160 atoms; the film is strained by +0.1% and −2.2% in the plane and +1.2% along its normal", "values": {"electron_barrier_eV": 5.2, "hole_barrier_eV": 3.2, "work_of_separation_J_per_m2": 2.47, "shortest_distance_across_A": 2.09, "interface_dipole_eV": 0.78}, "standard_errors": {}, "definitions": {"electron_barrier_eV": "The substrate's conduction edge less the Fermi level.", "hole_barrier_eV": "The Fermi level less the substrate's valence edge.", "work_of_separation_J_per_m2": "The energy to part the interface into two relaxed slabs, with the film still strained.", "shortest_distance_across_A": "The shortest distance between an atom of the substrate and one of the film.", "interface_dipole_eV": "How far joining raises the film's levels against the substrate's, from where a common vacuum level puts them."}, "search": ["the learned potential PET-MAD, with D3's dispersion, relaxed 32 placings, and has a work of separation of 2.62 J/m² for this one", "BeAl₂O₄ ends, before relaxing and in one cell of its face, in Al, O₂ at 0.6 Å, BeO₂ at 1.4 Å, Al₂ at 2.1 Å", "MnIr ends, before relaxing and in one cell of its face, in Mn₂Ir₂, Mn₂Ir₂ at 2.2 Å", "MnIr's (101) is (111) on the fcc-like axes that are often used for it", "the potential has no spin, and was given V in place of Mn", "in the search, magnetic MnIr kept its bulk's structure throughout"], "other_endings": [], "bonding": "shortest distance across 2.09 Å (Mn–O, the film's atom first); contacts within 1.17 times their covalent radii and 0.7 Å of both atoms' shortest: Mn–O 8.3 per nm² at 2.09 Å, Ir–Al 4.1 per nm² at 2.40 Å, Mn–Al 8.3 per nm² at 2.70 Å", "magnetism": ["bulk MnIr is antiferromagnetic, with 3.4 µB on Mn, which came lowest from 6 collinear starts in VASP's r²SCAN before it was relaxed, by 252 meV for each magnetic atom; longer and non-collinear orders weren't tried, and the real crystal's may differ", "in our DFT code's spheres, which differ from VASP's, its magnetic atoms nearest the interface have 3.4 µB on Mn, against 3.8 µB on Mn at the bare face; inside the slab they have 3.3 µB on Mn", "MnIr's cells are counted as magnetic ones, and its slab's moments needn't cancel", "with spins started as in the bulk, the joined cell has 0.0 µB, and its parts 0.0"], "moments_of_the_structures_atoms_bohr_magnetons": [0.0, -0.0, 0.0, -0.0, 0.0, 0.0, -0.0, -0.0, 0.0, 0.0, -0.0, 0.0, 0.0, -0.0, -0.0, 0.0, 0.0, -0.0, 0.0, 0.0, -0.0, -0.0, 0.0, 0.0, -0.0, 0.0, -0.0, -0.0, -0.0, -0.0, 0.0, -0.0, 0.0, 0.0, -0.0, 0.0, 0.0, 0.0, -0.0, -0.0, 0.0, -0.0, -0.0, -0.0, 0.0, 0.0, -0.0, -0.0, -0.0, 0.0, -0.0, -0.0, -0.0, -0.02, 0.02, -0.0, 0.0, 0.0, 0.0, -0.0, 0.0, 0.0, -0.0, -0.0, 0.0, 0.0, -0.0, 0.0, 0.0, -0.0, -0.0, 0.0, 0.0, -0.0, 0.0, 0.0, -0.0, -0.0, 0.0, 0.0, -0.0, -0.0, 0.0, -0.0, -0.0, 0.0, -0.0, -0.0, 0.0, 0.0, 0.0, -0.0, 0.0, 0.0, -0.0, 0.0, -0.0, -0.0, -0.0, 0.0, -0.0, -0.0, -0.0, -0.0, 0.0, -0.0, -0.0, 0.0, -0.0, 0.02, -0.02, -0.0, 3.75, -0.0, -3.75, -0.0, 3.39, -0.0, -3.39, 0.0, 3.31, 0.0, -3.31, -0.0, 3.36, 0.0, -3.36, 0.0, 3.17, 0.0, -3.17, 0.0, 3.37, 0.0, -3.37, -0.0, 3.75, 0.0, -3.75, 0.0, 3.39, -0.0, -3.39, 0.0, 3.31, 0.0, -3.31, -0.0, 3.36, -0.0, -3.36, -0.0, 3.17, -0.0, -3.17, -0.0, 3.37, 0.0, -3.37, -0.0], "structure": {"cell_A": [[0.0, 5.46, 0.0], [-8.829, 0.0, 0.0], [0.0, 0.0, 44.8]], "symbols": "Al O O Be O O Al Al O O Be O O Al Al O O Be O O Al Al O O Be O O Al Al O O Be O O Al Al O O Be O O Al Al O O Be O O Al Al O O Be O O Al Al O O Be O O Al Al O O Be O O Al Al O O Be O O Al Al O O Be O O Al Al O O Be O O Al Al O O Be O O Al Al O O Be O O Al Al O O Be O O Al Mn Ir Mn Ir Mn Ir Mn Ir Mn Ir Mn Ir Mn Ir Mn Ir Mn Ir Mn Ir Mn Ir Mn Ir Mn Ir Mn Ir Mn Ir Mn Ir Mn Ir Mn Ir Mn Ir Mn Ir Mn Ir Mn Ir Mn Ir Mn Ir", "substrate_atoms": 112, "positions_from_the_learned_potential_A": [[-1.92, 4.1, 7.19], [-1.11, 0.08, 7.18], [-1.11, 2.65, 7.18], [-1.86, 1.37, 7.75], [-3.36, 1.36, 8.01], [-3.35, 4.09, 8.11], [-4.37, 0.07, 8.72], [-4.37, 2.66, 8.72], [-1.1, 1.36, 9.38], [-0.96, 4.09, 9.53], [-2.5, 4.09, 9.75], [-3.28, 5.36, 10.31], [-3.28, 2.83, 10.31], [-2.22, 1.36, 10.86], [-0.03, 4.09, 11.3], [-1.07, 0.08, 11.9], [-1.07, 2.65, 11.9], [-0.29, 1.37, 12.56], [-3.15, 1.37, 12.58], [-3.35, 4.1, 12.8], [-2.21, 0.0, 13.43], [-2.21, 2.73, 13.43], [-1.07, 1.37, 14.06], [-1.27, 4.1, 14.28], [-4.12, 4.1, 14.3], [-3.34, 5.38, 14.96], [-3.34, 2.81, 14.96], [-4.39, 1.37, 15.56], [-2.18, 4.1, 15.99], [-1.13, 0.08, 16.59], [-1.13, 2.65, 16.59], [-1.92, 1.37, 17.25], [-3.47, 1.37, 17.27], [-3.27, 4.1, 17.49], [-4.41, 0.0, 18.12], [-4.41, 2.73, 18.12], [-1.14, 1.37, 18.75], [-0.94, 4.1, 18.97], [-2.5, 4.1, 18.99], [-3.28, 5.38, 19.65], [-3.28, 2.81, 19.65], [-2.23, 1.36, 20.25], [-0.01, 4.1, 20.68], [-1.07, 0.08, 21.24], [-1.07, 2.65, 21.24], [-0.29, 1.36, 21.83], [-3.15, 1.36, 21.99], [-3.33, 4.1, 22.22], [-2.17, 5.41, 22.83], [-2.17, 2.78, 22.82], [-1.1, 1.37, 23.33], [-1.18, 4.1, 23.6], [-4.07, 4.1, 23.78], [-3.32, 5.4, 24.41], [-3.32, 2.79, 24.41], [-4.32, 1.37, 24.57], [-6.34, 4.1, 7.19], [-5.52, 0.08, 7.18], [-5.52, 2.65, 7.18], [-6.28, 1.37, 7.75], [-7.78, 1.36, 8.01], [-7.76, 4.09, 8.11], [-8.79, 0.07, 8.72], [-8.78, 2.66, 8.72], [-5.51, 1.36, 9.38], [-5.37, 4.09, 9.53], [-6.91, 4.09, 9.75], [-7.7, 5.36, 10.31], [-7.7, 2.83, 10.31], [-6.63, 1.36, 10.86], [-4.44, 4.09, 11.3], [-5.49, 0.08, 11.9], [-5.49, 2.65, 11.9], [-4.71, 1.37, 12.56], [-7.56, 1.37, 12.58], [-7.76, 4.1, 12.8], [-6.62, 0.0, 13.43], [-6.62, 2.73, 13.43], [-5.48, 1.37, 14.06], [-5.68, 4.1, 14.28], [-8.54, 4.1, 14.3], [-7.75, 5.38, 14.96], [-7.75, 2.81, 14.96], [-8.81, 1.37, 15.56], [-6.6, 4.1, 15.99], [-5.55, 0.08, 16.59], [-5.55, 2.65, 16.59], [-6.33, 1.37, 17.25], [-7.89, 1.37, 17.27], [-7.69, 4.1, 17.49], [0.0, 0.0, 18.12], [0.0, 2.73, 18.12], [-5.56, 1.37, 18.75], [-5.36, 4.1, 18.97], [-6.91, 4.1, 18.99], [-7.7, 5.38, 19.65], [-7.7, 2.81, 19.65], [-6.65, 1.36, 20.25], [-4.43, 4.1, 20.68], [-5.49, 0.08, 21.24], [-5.49, 2.65, 21.24], [-4.71, 1.36, 21.83], [-7.57, 1.37, 21.99], [-7.74, 4.1, 22.22], [-6.58, 5.41, 22.83], [-6.58, 2.78, 22.82], [-5.52, 1.37, 23.33], [-5.59, 4.1, 23.6], [-8.49, 4.1, 23.78], [-7.74, 5.4, 24.41], [-7.74, 2.79, 24.41], [-8.74, 1.37, 24.57], [-2.55, 0.0, 37.62], [-4.76, 4.1, 37.62], [-6.97, 0.0, 37.62], [-4.76, 1.37, 37.62], [-5.36, 0.0, 35.42], [-3.15, 1.37, 35.42], [-0.94, 0.0, 35.42], [-3.15, 4.1, 35.42], [-8.16, 0.0, 33.22], [-1.54, 4.1, 33.22], [-3.75, 0.0, 33.22], [-1.54, 1.37, 33.22], [-2.13, 0.0, 31.02], [-4.34, 4.1, 31.02], [-6.55, 0.0, 31.02], [-4.34, 1.37, 31.02], [-4.94, 0.0, 28.82], [-2.73, 1.37, 28.82], [-0.52, 0.0, 28.82], [-2.73, 4.1, 28.82], [-7.74, 0.0, 26.62], [-5.53, 1.37, 26.62], [-3.33, 0.0, 26.62], [-1.12, 1.37, 26.62], [-6.97, 2.73, 37.62], [-0.35, 1.37, 37.62], [-2.55, 2.73, 37.62], [-0.35, 4.1, 37.62], [-0.94, 2.73, 35.42], [-7.56, 4.1, 35.42], [-5.36, 2.73, 35.42], [-7.56, 1.37, 35.42], [-3.75, 2.73, 33.22], [-5.95, 1.37, 33.22], [-8.16, 2.73, 33.22], [-5.95, 4.1, 33.22], [-6.55, 2.73, 31.02], [-8.76, 1.37, 31.02], [-2.13, 2.73, 31.02], [-8.76, 4.1, 31.02], [-0.52, 2.73, 28.82], [-7.14, 4.1, 28.82], [-4.94, 2.73, 28.82], [-7.14, 1.37, 28.82], [-3.33, 2.73, 26.62], [-1.12, 4.1, 26.62], [-7.74, 2.73, 26.62], [-5.53, 4.1, 26.62]], "relaxed_positions_A": [[-1.92, 4.1, 7.19], [-1.11, 0.08, 7.18], [-1.11, 2.65, 7.18], [-1.86, 1.37, 7.75], [-3.36, 1.36, 8.01], [-3.35, 4.09, 8.11], [-4.37, 0.07, 8.72], [-4.37, 2.66, 8.72], [-1.1, 1.36, 9.38], [-0.96, 4.09, 9.53], [-2.5, 4.09, 9.75], [-3.28, 5.36, 10.31], [-3.28, 2.83, 10.31], [-2.22, 1.36, 10.86], [-0.03, 4.09, 11.3], [-1.07, 0.08, 11.9], [-1.07, 2.65, 11.9], [-0.29, 1.37, 12.56], [-3.15, 1.37, 12.58], [-3.35, 4.1, 12.8], [-2.21, 0.0, 13.43], [-2.21, 2.73, 13.43], [-1.07, 1.37, 14.06], [-1.27, 4.1, 14.28], [-4.12, 4.1, 14.3], [-3.34, 5.38, 14.96], [-3.34, 2.81, 14.96], [-4.39, 1.37, 15.56], [-2.18, 4.1, 15.99], [-1.13, 0.08, 16.59], [-1.13, 2.65, 16.59], [-1.92, 1.37, 17.25], [-3.47, 1.37, 17.27], [-3.27, 4.1, 17.49], [-4.41, 0.0, 18.12], [-4.41, 2.73, 18.12], [-1.14, 1.37, 18.75], [-0.94, 4.1, 18.97], [-2.5, 4.1, 18.99], [-3.28, 5.38, 19.65], [-3.28, 2.81, 19.65], [-2.23, 1.36, 20.25], [-0.02, 4.1, 20.68], [-1.07, 0.09, 21.25], [-1.07, 2.64, 21.25], [-0.29, 1.37, 21.86], [-3.15, 1.37, 21.98], [-3.34, 4.1, 22.22], [-2.18, 5.42, 22.82], [-2.18, 2.77, 22.82], [-1.11, 1.36, 23.38], [-1.19, 4.1, 23.59], [-4.09, 4.1, 23.77], [-3.34, 5.43, 24.39], [-3.34, 2.76, 24.39], [-4.41, 1.37, 24.7], [-6.34, 4.1, 7.19], [-5.52, 0.08, 7.18], [-5.52, 2.65, 7.18], [-6.28, 1.37, 7.75], [-7.78, 1.36, 8.01], [-7.76, 4.09, 8.11], [-8.79, 0.07, 8.72], [-8.78, 2.66, 8.72], [-5.51, 1.36, 9.38], [-5.37, 4.09, 9.53], [-6.91, 4.09, 9.75], [-7.7, 5.36, 10.31], [-7.7, 2.83, 10.31], [-6.63, 1.36, 10.86], [-4.44, 4.09, 11.3], [-5.49, 0.08, 11.9], [-5.49, 2.65, 11.9], [-4.71, 1.37, 12.56], [-7.56, 1.37, 12.58], [-7.76, 4.1, 12.8], [-6.62, 0.0, 13.43], [-6.62, 2.73, 13.43], [-5.48, 1.37, 14.06], [-5.68, 4.1, 14.28], [-8.54, 4.1, 14.3], [-7.75, 5.38, 14.96], [-7.75, 2.81, 14.96], [-8.81, 1.37, 15.56], [-6.6, 4.1, 15.99], [-5.55, 0.08, 16.59], [-5.55, 2.65, 16.59], [-6.33, 1.37, 17.25], [-7.89, 1.37, 17.27], [-7.69, 4.1, 17.49], [0.0, 0.0, 18.12], [0.0, 2.73, 18.12], [-5.56, 1.37, 18.75], [-5.36, 4.1, 18.97], [-6.91, 4.1, 18.99], [-7.7, 5.38, 19.65], [-7.7, 2.81, 19.65], [-6.65, 1.37, 20.25], [-4.43, 4.1, 20.68], [-5.49, 0.09, 21.25], [-5.49, 2.64, 21.25], [-4.71, 1.37, 21.86], [-7.57, 1.36, 21.98], [-7.75, 4.1, 22.22], [-6.59, 5.42, 22.82], [-6.59, 2.77, 22.82], [-5.52, 1.37, 23.38], [-5.61, 4.1, 23.59], [-8.5, 4.1, 23.77], [-7.76, 5.43, 24.39], [-7.76, 2.76, 24.39], [-8.83, 1.37, 24.7], [-2.6, 0.0, 37.72], [-4.81, 4.1, 37.72], [-7.02, 0.0, 37.72], [-4.81, 1.37, 37.72], [-5.41, 0.0, 35.52], [-3.2, 1.37, 35.52], [-0.99, 0.0, 35.52], [-3.2, 4.1, 35.52], [-8.21, 0.0, 33.32], [-1.59, 4.1, 33.32], [-3.8, 0.0, 33.32], [-1.59, 1.37, 33.32], [-2.17, 0.0, 31.08], [-4.35, 4.1, 31.2], [-6.58, 0.0, 31.08], [-4.36, 1.37, 31.17], [-4.95, -0.03, 29.08], [-2.77, 1.37, 28.83], [-0.53, -0.03, 29.08], [-2.77, 4.1, 28.83], [-7.28, -0.02, 26.43], [-5.12, 1.37, 26.99], [-2.86, -0.02, 26.43], [-0.7, 1.37, 26.99], [-7.02, 2.73, 37.72], [-0.4, 1.37, 37.72], [-2.6, 2.73, 37.72], [-0.4, 4.1, 37.72], [-0.99, 2.73, 35.52], [-7.61, 4.1, 35.52], [-5.41, 2.73, 35.52], [-7.61, 1.37, 35.52], [-3.8, 2.73, 33.32], [-6.0, 1.37, 33.32], [-8.21, 2.73, 33.32], [-6.0, 4.1, 33.32], [-6.58, 2.73, 31.08], [-8.77, 1.37, 31.17], [-2.17, 2.73, 31.08], [-8.76, 4.1, 31.2], [-0.53, 2.76, 29.08], [-7.18, 4.1, 28.83], [-4.95, 2.76, 29.08], [-7.18, 1.37, 28.83], [-2.86, 2.75, 26.43], [-0.7, 4.1, 26.98], [-7.28, 2.75, 26.43], [-5.11, 4.1, 26.98]], "largest_force_eV_per_A": 0.086}, "run_times": ["structure search with the learned potential PET-MAD and D3 (160 atoms): 359 s on 16 vCPUs (Intel Xeon).", "r²SCAN+rVV10 potentials and edges of a bulk crystal in our DFT code (28 atoms): 4 s on 16 vCPUs (AMD EPYC).", "HSE06 band edges of a bulk crystal in our DFT code (28 atoms): 11 s on 16 vCPUs (AMD EPYC).", "r²SCAN+rVV10 relaxation of a slab in our DFT code, 3 runs (48 to 160 atoms): 119 to 2,379 s each on 16 vCPUs (Intel Xeon).", "r²SCAN+rVV10 single point of a slab in our DFT code (160 atoms): 268 s on 60 vCPUs (Intel Xeon).", "r²SCAN+rVV10 single point of a slab in our DFT code, 2 runs (48 to 112 atoms): 63 to 195 s each on 16 vCPUs (Intel Xeon)."]}